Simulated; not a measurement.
{"formula": "ZrPdCuSi2", "space_group": "I-4m2", "property": "Bader charges", "method": {"name": "r²SCAN, with Bader's analysis of the density", "program": "our DFT code", "known_error": "In our tests on over 100 crystals, our DFT code's and VASP's mean charges of an element differed by 0.01 e in the median, and by about 0.3 e at most, in perchlorates, where our DFT code's match a calculation with all the electrons."}, "notes": ["A Bader charge is not an oxidation state: in a salt it's usually smaller, and in an alloy it also counts how the atoms share the space.", "Our own script averages the atoms' charges, and gives any maximum of the density on a bond between two like atoms of a non-metal or metalloid to those atoms.", "Electrons between the atoms, as in an electride, count as an atom's unless the density has a maximum there."], "structure": {"cell": {"a": 3.811, "c": 10.333}, "sites": [["Zr", "2a", 0, 0, 0], ["Pd", "2c", 0, 0.5, 0.25], ["Cu", "2d", 0, 0.5, 0.75], ["Si", "4e", 0, 0, 0.3894]], "relaxed_in": "r²SCAN", "starting_structure": "a guess, made by putting other elements into another crystal's structure, and relaxing or resizing it with learned potentials"}, "values": {"mean_charges_e": {"Zr": 1.62, "Pd": -0.99, "Cu": -0.11, "Si": -0.26}, "mean_basin_volumes_Å3": {"Zr": 14.5, "Pd": 17.9, "Cu": 12.2, "Si": 15.2}}, "ground_state": {"method": "r²SCAN", "program": "our DFT code", "energy_above_hull_meV_per_atom": 0, "magnetic_order": "none"}, "run_times": {"this_property": ["Our DFT code, r²SCAN single point with Bader charges (5 atoms, 1,200 k-points): 20 s on 4 vCPUs (AMD EPYC)."]}}